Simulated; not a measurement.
{"property": "nucleation of a metal on a surface: a small cluster, flat against heaped", "metal": "Ru", "atoms": 4, "substrate": "α-cristobalite SiO₂(101) with 4.9 Si–CH₃ per nm²", "series": ["Ru clusters on α-cristobalite SiO₂(101) with 4.9 Si–CH₃ per nm², by the number of atoms", "Clusters of 4 atoms on α-cristobalite SiO₂(101) with 4.9 Si–CH₃ per nm², by the metal", "Clusters of 4 Ru atoms, by the substrate"], "slab": "The slab was cut from the bulk crystal, with two sheets of tetrahedra. Its lowest layers are held at the bulk's places, and their cut bonds are capped with H. Its top was annealed with the learned potential PET-MAD-S 1.6, and r²SCAN+rVV10 then chose among several forms. Its cell has 128 atoms.", "method": "Plane-wave PAW DFT, with a dipole correction, a 2×2 k-mesh and 0.03 eV of Gaussian smearing, from which the energies are extrapolated to none. r²SCAN+rVV10 (cutoff 570 eV) chose the structures. PBEsol (510 eV) and rev-vdW-DF2 (510 eV) relaxed those again wherever they give a value, with no wider search. All are on r²SCAN+rVV10's lattice. HSE06+D3(BJ) (510 eV) gives single points on r²SCAN+rVV10's structures. In the DFT code each final energy had a search for lower electronic states with collinear spins, which doesn't try every magnetic order. There is no spin–orbit, zero-point or thermal term, and no vibrations were calculated. The free atom is in each method's lowest state, which needn't be the real atom's.", "search": "The learned potentials PET-MAD-S v1.6.0 and PET-OMat-S v1.0.0 (with D3) and a third one relaxed 470 random, grown and altered starts, and any that split or came within 4.3 Å of its periodic image was dropped. r²SCAN+rVV10 at 450 eV on a 1×1 k-mesh shifted off Γ began to relax 16 of their low structures, and went on with 7, of which 3 had the full settings. A potential also chose some of the relaxations' steps, but every structure here ends on DFT's own forces (at most 0.06 eV/Å, or 0.08 in the other relaxed methods).", "definitions": "A cluster is heaped if an atom sits on top of others, or stands over 1.2 Å above one and clearly further from the slab, so an upright one counts. Any other is called flat, and can be tilted, puckered or even three-dimensional. Either may be a saddle. One under which a bond of the slab has parted counts apart, as reacted. Reactions, alloying and defects weren't searched for. But for their difference, the energies are of the lower of flat and heaped, and a positive binding is a gain.", "known_errors": "This method missed our own marks against measurements. In r²SCAN+rVV10, dimers' binding on metals had a median error of 47% (0.09 eV; always guessing the measured median gives 34%), too strong in 6 of 14, with the right sign in 10 of 11 changes over 0.1 eV. Lone atoms' binding, nearly all on metals, had a median error of 26% (0.53 eV; always guessing the measured median gives 15%), too strong in 21 of 26, with the right sign in 48 of 62 changes over 0.1 eV. Whether the flat cluster of six is the lower gave the observed wetting in 50 of 59 pairs, and wrongly said 'wets' in 9 and 'does not wet' in 0, while guessing that metals alone are wetted gets 50. No nitride, silica or passivated face was among these. A search of twice the effort from another seed, on 25 random pairs of this sort, ended over 0.1 eV lower for 8 of 129 structures and as much higher for 1 (by at most 1.2 eV, or 11% of that one's binding against free atoms). It found 6 forms that the first hadn't, and missed 3. With a denser mesh (and a metal one layer thicker) or a wider sheet, the binding per atom of 12 clusters of four against free atoms moved by at most 0.09 eV (2%). Heaped less flat moved by at most 0.11 eV (10% of its mean size), but for one case whose new search missed the lowest heap, by 2.0 eV.", "doubts": ["Some of these results are doubtful; see the notes after them."], "energies_eV": {"binding per atom, against lone adatoms": {"r²SCAN+rVV10": 2.16, "PBEsol": 2.32, "rev-vdW-DF2": 2.6, "HSE06+D3(BJ)": 1.78}, "binding of the last atom, against a lone adatom": {"r²SCAN+rVV10": 3.28, "PBEsol": 4.0, "rev-vdW-DF2": 4.32}, "energy per atom over the bulk metal": {"r²SCAN+rVV10": 3.71, "PBEsol": 3.87, "rev-vdW-DF2": 3.64}, "binding per atom, against free atoms": {"r²SCAN+rVV10": 2.96, "PBEsol": 3.9, "rev-vdW-DF2": 3.52, "HSE06+D3(BJ)": 2.38}, "binding against two clusters, of 2 and 2 atoms": {"r²SCAN+rVV10": 4.7, "PBEsol": 5.56, "rev-vdW-DF2": 5.26, "HSE06+D3(BJ)": 4.01}}, "agreement_on_the_sign": {"binding per atom, against lone adatoms": "all 4 methods agree"}, "forms_not_found": {"flat": "Of the flat structures that r²SCAN+rVV10 followed, 5 became heaped."}, "reacted_over_the_lowest_intact_in_r²SCAN+rVV10_eV": -0.57, "structures_in_r²SCAN+rVV10": {"surface_cell_ang": [[12.86, 0.0], [-2.05, 12.69]], "heaped": {"shape": "planar", "raised_atoms": 2, "distances_between_neighbours_ang": [2.22, 2.22, 2.27, 2.28, 3.15, 3.2], "each_atom's_nearest_in_the_slab_ang": ["H 3.38", "O 2.37, H 2.59", "O 2.32", "H 3.05"], "heights_over_the_clean_slab's_highest_atom_but_H_ang": [2.32, 0.18, 0.27, 2.41], "largest_move_of_a_slab_atom_but_H_ang": 0.43, "bader_charge_e": 0.08, "atoms'_Hirshfeld_moments_muB": [1.2, 1.4, -0.9, -1.6], "moment_of_the_cell_muB": 0.0, "highest_filled_and_lowest_empty_level_on_the_mesh_from_the_vacuum_eV": [-3.67, -2.67], "binding_within_the_cluster_lifted_off_and_frozen_eV": 10.35, "binding_of_that_frozen_cluster_to_the_slab_eV": 1.49, "distance_to_its_periodic_image_ang": 10.9, "atoms_from_its_middle_ang": ["Ru -0.83 0.86 1.02", "Ru -1.10 0.35 -1.11", "Ru 0.83 -0.87 -1.03", "Ru 1.09 -0.34 1.11"], "nearest_slab_atoms_ang": ["O 1.24 -2.04 -2.98", "O -2.40 1.00 -2.98", "H -3.27 -1.06 -0.93", "H 1.69 1.69 -1.07", "H -0.66 -3.19 -0.62", "Si -0.07 -3.06 -3.02", "C -4.13 -0.54 -1.35", "H 0.64 2.94 -1.70", "C -0.28 -3.87 -1.39", "O 2.38 0.24 -3.65", "O 0.00 1.21 -4.06", "Si -3.80 0.11 -3.04", "H -4.40 0.26 -0.66", "Si -1.48 1.84 -4.08", "H 4.10 -0.49 -1.57", "Si 2.22 -1.30 -4.08"]}, "reacted": {"shape": "three-dimensional", "distances_between_neighbours_ang": [2.27, 2.31, 2.34, 2.52, 2.61, 2.72], "each_atom's_nearest_in_the_slab_ang": ["H 3.02, H 3.02", "C 2.03, Si 2.28", "H 1.84, O 2.41, C 2.51, O 2.56", "O 2.34, H 2.62"], "heights_over_the_clean_slab's_highest_atom_but_H_ang": [1.88, 0.71, -0.19, 0.37], "slab_bonds_parted": {"C–Si": 1}, "largest_move_of_a_slab_atom_but_H_ang": 1.34, "bader_charge_e": 0.12, "atoms'_Hirshfeld_moments_muB": [1.9, 0.4, 0.4, 1.3], "moment_of_the_cell_muB": 4.0, "highest_filled_and_lowest_empty_level_on_the_mesh_from_the_vacuum_eV": [-3.95, -3.01], "distance_to_its_periodic_image_ang": 10.3, "atoms_from_its_middle_ang": ["Ru -0.18 0.87 1.19", "Ru -0.05 -1.59 0.02", "Ru -1.15 0.49 -0.88", "Ru 1.39 0.22 -0.32"], "nearest_slab_atoms_ang": ["H -2.82 0.24 -0.14", "C 0.02 -3.60 -0.25", "Si 0.34 -1.56 -2.23", "O 1.80 -0.75 -2.41", "O -0.85 -0.64 -2.99", "H -0.93 -3.84 0.27", "H 0.87 -3.86 0.41", "C -3.64 0.83 -0.73", "O -1.98 2.37 -2.41", "H 1.31 2.84 -0.56", "H 0.08 -4.17 -1.17", "Si -3.36 1.49 -2.43", "H -2.77 -2.44 -0.79", "H -3.94 1.61 -0.03", "H -4.43 0.08 -0.79", "O 2.77 1.59 -3.04", "O -3.25 0.27 -3.49"]}}, "states_in_HSE06+D3(BJ)": {"heaped": {"moment_of_the_cell_muB": 0.0, "highest_filled_and_lowest_empty_level_on_the_mesh_from_the_vacuum_eV": [-3.95, -2.28]}, "clean slab": {"band_edges_from_the_vacuum_on_a_2x2_mesh_through_Gamma_eV": [-8.12, -0.72]}}, "lone_adatom": {"binding_against_the_free_atom_eV": {"r²SCAN+rVV10": 0.8, "PBEsol": 1.58, "rev-vdW-DF2": 0.91, "HSE06+D3(BJ)": 0.6}, "in_r²SCAN+rVV10": {"each_atom's_nearest_in_the_slab_ang": ["H 1.74, H 1.81, C 2.35, C 2.42, O 2.43"], "heights_over_the_clean_slab's_highest_atom_but_H_ang": [-0.27], "largest_move_of_a_slab_atom_but_H_ang": 0.22, "bader_charge_e": 0.21, "atoms'_Hirshfeld_moments_muB": [1.8], "moment_of_the_cell_muB": 2.0, "highest_filled_and_lowest_empty_level_on_the_mesh_from_the_vacuum_eV": [-3.49, -1.88]}}, "free_atom's_unpaired_electrons": {"r²SCAN+rVV10": 4.0, "PBEsol": 4.0, "rev-vdW-DF2": 4.0, "HSE06+D3(BJ)": 4.0}, "bulk_metal_cohesive_energy_eV": {"r²SCAN+rVV10": 6.67, "PBEsol": 7.77, "rev-vdW-DF2": 7.16}, "clean_slab_in_r²SCAN+rVV10": {"band_edges_from_the_vacuum_on_a_2x2_mesh_through_Gamma_eV": [-7.33, -0.64]}, "other_runs": "Those of the lone adatom, the clean slab and the other references are in this pair's record of two atoms, and each smaller cluster's in its own.", "notes_on_the_results": {"doubts": ["With 1, 2, 3 and 4 Ru a reacted structure lies lower in r²SCAN+rVV10, so the intact ones that the energies use are only metastable."]}, "run_times": ["relaxations with a learned potential, and not DFT, 4 runs (132 atoms): 1 to 16 s each on one shared H100.", "search for a cluster's structures on the learned potential PET-MAD-S v1.6.0 (132 atoms): 1,199 s on 8 vCPUs (AMD EPYC).", "search for a cluster's structures on the learned potential PET-OMat-S v1.0.0 (132 atoms): 924 s on 8 vCPUs (AMD EPYC).", "r²SCAN+rVV10 points of a first look at a cluster (first steps chosen on PET-MAD-S v1.6.0, corrected to them), in the DFT code, 4 runs (132 atoms): 333 to 1,232 s each on 8 vCPUs (AMD EPYC, AMD EPYC 9755, Intel Xeon).", "r²SCAN+rVV10 points of a first look at a cluster (first steps chosen on PET-OMat-S v1.0.0, corrected to them), in the DFT code, 7 runs (132 atoms): 514 to 1,573 s each on 8 vCPUs (AMD EPYC, AMD EPYC 9755, Intel Xeon).", "r²SCAN+rVV10 points of a first look at a cluster, in the DFT code, 5 runs (132 atoms): 464 to 1,321 s each on 8 vCPUs (AMD EPYC, AMD EPYC 9755, Intel Xeon).", "r²SCAN+rVV10 points that relax a cluster (first steps chosen on PET-OMat-S v1.0.0, corrected to them), in the DFT code (132 atoms): 411 s on 8 vCPUs (AMD EPYC).", "r²SCAN+rVV10 points that relax a cluster, in the DFT code, 3 runs (132 atoms): 429 to 723 s each on 8 vCPUs (AMD EPYC 9755, Intel Xeon).", "r²SCAN+rVV10 points that relax a cluster (first steps chosen on PET-MAD-S v1.6.0, corrected to them), in the DFT code, 3 runs (132 atoms): 349 to 839 s each on 8 vCPUs (AMD EPYC 9755, Intel Xeon).", "r²SCAN+rVV10 points that relax a cluster, with the search for lower states (first steps chosen on PET-MAD-S v1.6.0, corrected to them), in the DFT code, 2 runs (132 atoms): 1,058 to 6,309 s each on 16 vCPUs (Intel Xeon, Intel Xeon 6975P-C).", "r²SCAN+rVV10 points that relax a cluster, with the search for lower states, in the DFT code, 2 runs (132 atoms): 1,495 to 4,072 s each on 16 vCPUs (Intel Xeon, Intel Xeon 6975P-C).", "PBEsol points that relax a cluster, with the search for lower states, in the DFT code (132 atoms): 425 s on 16 vCPUs (AMD EPYC).", "rev-vdW-DF2 points that relax a cluster, with the search for lower states, in the DFT code (132 atoms): 765 s on 16 vCPUs (Intel Xeon).", "HSE06+D3(BJ) single point of a cluster on its slab, with the search for lower states, in the DFT code (132 atoms): 8,621 s on 32 vCPUs (AMD EPYC 9755).", "r²SCAN+rVV10 single points of a cluster lifted off its slab, with the search for lower states, in the DFT code (4 atoms): 238 s on 8 vCPUs (AMD EPYC)."]}